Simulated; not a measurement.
{"property": "nucleation of a metal on a surface: a small cluster, flat against heaped", "metal": "Al", "atoms": 6, "substrate": "bare TiN(100)", "series": ["Al clusters on bare TiN(100), by the number of atoms", "Clusters of 6 atoms on bare TiN(100), by the metal", "Clusters of 6 Al atoms, by the substrate"], "slab": "The slab was cut from the bulk crystal, with 4 atomic layers. The lowest 2 are held at the bulk's places. Its cell has 104 atoms. ", "method": "Plane-wave PAW DFT, with a dipole correction, a 3×3 k-mesh and 0.15 eV of Gaussian smearing, from which the energies are extrapolated to none. r²SCAN+rVV10 (cutoff 510 eV) chose the structures. RPBE (510 eV) and PBEsol (510 eV) relaxed those again wherever they give a value, with no wider search. All are on r²SCAN+rVV10's lattice. In the DFT code each final energy had a search for lower electronic states with collinear spins, which doesn't try every magnetic order. There is no spin–orbit, zero-point or thermal term, and no vibrations were calculated. The free atom is in each method's lowest state, which needn't be the real atom's.", "search": "The learned potentials PET-MAD-S v1.6.0 and PET-OMat-S v1.0.0 (with D3) and a third one relaxed 490 random, grown and altered starts, and any that split or came within 4.3 Å of its periodic image was dropped. r²SCAN+rVV10 at 450 eV on a 2×2 k-mesh shifted off Γ began to relax 22 of their low structures, and went on with 4, of which 3 had the full settings. A potential also chose some of the relaxations' steps, but every structure here ends on DFT's own forces (at most 0.06 eV/Å, or 0.08 in the other relaxed methods).", "definitions": "A cluster is heaped if an atom sits on top of others, or stands over 1.2 Å above one and clearly further from the slab, so an upright one counts. Any other is called flat, and can be tilted, puckered or even three-dimensional. Either may be a saddle. One under which a bond of the slab has parted counts apart, as reacted. Reactions, alloying and defects weren't searched for. But for their difference, the energies are of the lower of flat and heaped, and a positive binding is a gain.", "known_errors": "This method missed our own marks against measurements. In r²SCAN+rVV10, dimers' binding on metals had a median error of 47% (0.09 eV; always guessing the measured median gives 34%), too strong in 6 of 14, with the right sign in 10 of 11 changes over 0.1 eV. Lone atoms' binding, nearly all on metals, had a median error of 26% (0.53 eV; always guessing the measured median gives 15%), too strong in 21 of 26, with the right sign in 48 of 62 changes over 0.1 eV. Whether the flat cluster of six is the lower gave the observed wetting in 50 of 59 pairs, and wrongly said 'wets' in 9 and 'does not wet' in 0, while guessing that metals alone are wetted gets 50. No nitride, silica or passivated face was among these. A search of twice the effort from another seed, on 25 random pairs of this sort, ended over 0.1 eV lower for 8 of 129 structures and as much higher for 1 (by at most 1.2 eV, or 11% of that one's binding against free atoms). It found 6 forms that the first hadn't, and missed 3. With a denser mesh (and a metal one layer thicker) or a wider sheet, the binding per atom of 12 clusters of four against free atoms moved by at most 0.09 eV (2%). Heaped less flat moved by at most 0.11 eV (10% of its mean size), but for one case whose new search missed the lowest heap, by 2.0 eV.", "doubts": ["Some of these results are doubtful; see the notes after them."], "energies_eV": {"heaped less flat, for the whole cluster (positive if flat is lower)": {"r²SCAN+rVV10": 0.66, "RPBE": 0.41, "PBEsol": 0.71}, "binding per atom, against lone adatoms": {"r²SCAN+rVV10": 0.62, "RPBE": 0.62, "PBEsol": 0.69}, "binding of the last atom, against a lone adatom": {"r²SCAN+rVV10": 0.87, "RPBE": 0.87, "PBEsol": 0.98}, "energy per atom over the bulk metal": {"r²SCAN+rVV10": 0.28, "RPBE": 0.44, "PBEsol": 0.31}, "binding per atom, against free atoms": {"r²SCAN+rVV10": 3.46, "RPBE": 2.72, "PBEsol": 3.5}, "binding against two clusters, of 4 and 2 atoms": {"r²SCAN+rVV10": 0.5, "RPBE": 0.54, "PBEsol": 0.69}, "binding against two clusters, of 3 and 3 atoms": {"r²SCAN+rVV10": 0.99, "RPBE": 1.02, "PBEsol": 1.2}}, "agreement_on_the_sign": {"heaped less flat, for the whole cluster (positive if flat is lower)": "all 3 methods agree", "binding per atom, against lone adatoms": "all 3 methods agree"}, "structures_in_r²SCAN+rVV10": {"surface_cell_ang": [[10.77, 0.0], [0.0, 10.77]], "flat": {"shape": "planar", "raised_atoms": 0, "distances_between_neighbours_ang": [2.85, 2.85, 2.86, 2.89, 2.89, 2.9, 2.9], "each_atom's_nearest_in_the_slab_ang": ["N 1.96", "N 1.96", "N 1.95", "N 1.95", "N 1.96", "N 1.96"], "heights_over_the_clean_slab's_highest_atom_but_H_ang": [1.91, 1.88, 1.91, 1.91, 1.88, 1.91], "largest_move_of_a_slab_atom_but_H_ang": 0.15, "bader_charge_e": 2.42, "atoms'_Hirshfeld_moments_muB": [0.0, 0.0, 0.0, 0.0, 0.0, 0.0], "moment_of_the_cell_muB": 0.0, "work_function_eV": 4.05, "binding_within_the_cluster_lifted_off_and_frozen_eV": 10.17, "binding_of_that_frozen_cluster_to_the_slab_eV": 10.61, "distance_to_its_periodic_image_ang": 4.4, "atoms_from_its_middle_ang": ["Al -2.79 -1.62 0.01", "Al -1.19 0.80 -0.02", "Al -0.41 -3.20 0.01", "Al 0.41 3.20 0.01", "Al 1.19 -0.80 -0.02", "Al 2.79 1.62 0.01"], "nearest_slab_atoms_ang": ["N -0.41 -3.30 -1.94", "N 0.41 3.30 -1.94", "N -1.26 0.83 -1.98", "N 1.26 -0.83 -1.98", "N -2.88 -1.65 -1.95", "N 2.88 1.65 -1.95", "Ti 0.82 1.24 -2.03", "Ti -0.82 -1.24 -2.03", "Ti 0.00 -5.38 -1.90", "Ti 3.38 -0.46 -1.99", "Ti -3.38 0.46 -1.99", "Ti -1.74 2.95 -1.99", "Ti 1.74 -2.95 -1.99", "Ti -2.54 -3.81 -2.00", "Ti 2.54 3.81 -2.00", "Ti -4.99 -2.08 -1.98", "Ti 4.99 2.08 -1.98"]}, "heaped": {"shape": "three-dimensional", "raised_atoms": 1, "distances_between_neighbours_ang": [2.57, 2.57, 2.67, 2.76, 2.83, 2.85, 2.87, 2.91], "each_atom's_nearest_in_the_slab_ang": ["Ti 3.29", "N 1.97", "N 1.96", "N 1.97", "N 1.95", "N 1.96"], "heights_over_the_clean_slab's_highest_atom_but_H_ang": [3.24, 1.91, 1.9, 1.91, 1.88, 1.88], "largest_move_of_a_slab_atom_but_H_ang": 0.15, "atoms'_Hirshfeld_moments_muB": [0.0, 0.0, 0.0, 0.0, 0.0, 0.0], "moment_of_the_cell_muB": 0.0, "work_function_eV": 4.31, "binding_within_the_cluster_lifted_off_and_frozen_eV": 10.65, "binding_of_that_frozen_cluster_to_the_slab_eV": 9.48, "distance_to_its_periodic_image_ang": 5.9, "atoms_from_its_middle_ang": ["Al -1.79 0.70 1.12", "Al -1.84 2.89 -0.21", "Al 0.47 1.12 -0.22", "Al -0.99 -1.35 -0.21", "Al 2.83 -0.48 -0.24", "Al 1.31 -2.87 -0.24"], "nearest_slab_atoms_ang": ["N 2.96 -0.48 -2.19", "N 1.31 -2.95 -2.19", "N 0.48 1.18 -2.19", "N -1.18 -1.32 -2.17", "N -2.01 2.80 -2.17", "Ti 0.89 -0.89 -2.26", "Ti 0.13 3.31 -2.22", "Ti -2.42 4.91 -2.19", "Ti -1.68 0.74 -2.16", "Ti -0.80 -3.46 -2.22", "Ti 2.62 1.67 -2.21", "Ti 3.47 -2.61 -2.22", "Ti 1.75 -5.06 -2.22", "Ti 5.08 -0.07 -2.22", "Ti -3.29 -1.75 -2.24", "Ti -4.14 2.41 -2.25"]}}, "lone_adatom": {"binding_against_the_free_atom_eV": {"r²SCAN+rVV10": 2.85, "RPBE": 2.09, "PBEsol": 2.81}, "in_r²SCAN+rVV10": {"each_atom's_nearest_in_the_slab_ang": ["N 1.91"], "heights_over_the_clean_slab's_highest_atom_but_H_ang": [1.85], "largest_move_of_a_slab_atom_but_H_ang": 0.09, "bader_charge_e": 0.39, "atoms'_Hirshfeld_moments_muB": [0.0], "moment_of_the_cell_muB": 0.0, "work_function_eV": 3.47}}, "free_atom's_unpaired_electrons": {"r²SCAN+rVV10": 1.0, "RPBE": 1.0, "PBEsol": 1.0}, "bulk_metal_cohesive_energy_eV": {"r²SCAN+rVV10": 3.74, "RPBE": 3.16, "PBEsol": 3.81}, "clean_slab_in_r²SCAN+rVV10": {"work_function_eV": 2.77}, "other_runs": "Those of the lone adatom, the clean slab and the other references are in this pair's record of two atoms, and each smaller cluster's in its own.", "notes_on_the_results": {"doubts": ["With 5 Al a learned potential gave a lower structure that came too near its periodic image, such as an endless chain, so a larger cell may hold a lower and longer shape."]}, "run_times": ["relaxations with a learned potential, and not DFT, 5 runs (110 atoms): 1 to 28 s each on one shared H100.", "search for a cluster's structures on the learned potential PET-MAD-S v1.6.0 (110 atoms): 480 s on 8 vCPUs (Intel Xeon).", "search for a cluster's structures on the learned potential PET-OMat-S v1.0.0 (110 atoms): 337 s on 8 vCPUs (Intel Xeon).", "r²SCAN+rVV10 points of a first look at a cluster, in the DFT code, 9 runs (110 atoms): 72 to 287 s each on 8 vCPUs (AMD EPYC, Intel Xeon).", "r²SCAN+rVV10 points of a first look at a cluster (first steps chosen on PET-OMat-S v1.0.0, corrected to them), in the DFT code, 6 runs (110 atoms): 83 to 204 s each on 8 vCPUs (AMD EPYC, Intel Xeon).", "r²SCAN+rVV10 points of a first look at a cluster (first steps chosen on PET-MAD-S v1.6.0, corrected to them), in the DFT code, 7 runs (110 atoms): 86 to 224 s each on 8 vCPUs (AMD EPYC, Intel Xeon).", "r²SCAN+rVV10 points that relax a cluster (first steps chosen on PET-OMat-S v1.0.0, corrected to them), in the DFT code (110 atoms): 155 s on 8 vCPUs (AMD EPYC).", "r²SCAN+rVV10 points that relax a cluster, with the search for lower states (first steps chosen on PET-MAD-S v1.6.0, corrected to them), in the DFT code (110 atoms): 358 s on 32 vCPUs (AMD EPYC).", "r²SCAN+rVV10 points that relax a cluster, with the search for lower states, in the DFT code (110 atoms): 474 s on 32 vCPUs (AMD EPYC).", "r²SCAN+rVV10 points that relax a cluster, with the search for lower states (first steps chosen on PET-OMat-S v1.0.0, corrected to them), in the DFT code (110 atoms): 1,308 s on 32 vCPUs (Intel Xeon).", "RPBE points that relax a cluster, with the search for lower states (first steps chosen on PET-MAD-S v1.6.0, corrected to them), in the DFT code (110 atoms): 216 s on 32 vCPUs (AMD EPYC).", "PBEsol points that relax a cluster, with the search for lower states (first steps chosen on PET-MAD-S v1.6.0, corrected to them), in the DFT code (110 atoms): 452 s on 32 vCPUs (AMD EPYC).", "r²SCAN+rVV10 single points of a cluster lifted off its slab, with the search for lower states, in the DFT code, 2 runs (6 atoms): 159 to 161 s each on 8 vCPUs (AMD EPYC).", "RPBE points that relax a cluster, with the search for lower states, in the DFT code (110 atoms): 219 s on 32 vCPUs (AMD EPYC).", "PBEsol points that relax a cluster, with the search for lower states, in the DFT code (110 atoms): 289 s on 32 vCPUs (AMD EPYC)."]}